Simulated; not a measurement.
{"property": "local vibrational modes of a defect", "host": "zinc-blende GaAs", "formula": "GaAs", "defect": "B on a site of Ga paired with an interstitial H", "symbol": "B_Ga–H_i", "charge": "0", "space_group_of_the_host": "F-43m", "series": ["Local modes of an interstitial H paired with another defect, in zinc-blende GaAs", "Local modes of B_Ga–H_i in zinc-blende GaAs, by charge", "Local modes of B_Ga–H_i(0) across hosts"], "method": "Every value is calculated by DFT, and not measured, in the plane-wave PAW program VASP 6.6.1, and is in the meta-GGA r²SCAN unless it's under another method's name. The cell has 64 sites, on the lattice of r²SCAN in our DFT code, with a shifted 2×2×2 k-mesh, a cutoff of 500 eV and the PAW files As_GW, B_GW, Ga_d_GW and H_GW. Each run began with a rough one in PBEsol. The form and spin that it starts from were the lowest at this charge in HSE06, in a search of many sites, shapes and spins in our DFT code, on an earlier build, in which this charge is stable for some Fermi levels. That leaves out states whose carrier spreads into the host's bands. Such a search misses a lower form in about 4% of cases. r²SCAN relaxed that start, and moved each light atom (H#2 and B#1) by ±0.02 Å along three axes. The other force constants began as the perfect supercell's in r²SCAN, with guessed springs for new bonds. Those that a local mode needs were then calculated, by further moves along it, until at least 95% of it lay along calculated moves. That analysis is by our own code. To compare methods, r²SCAN, the screened hybrid HSE06 and the GGAs PBEsol and RPBE were each set to relax the defect in a cell of 64 sites with one k-point, and to move it there along the highest of those modes, up to three (only the highest of a degenerate set), allowing for a small change in their shape. All keep that one lattice. Each method's own would change its values. A stretch's anharmonic levels solve Schrödinger's equation on r²SCAN's curve along that mode alone. That leaves out its coupling to bends, rotation and the neighbours' own motion, which matters most for H between two atoms or in a strong hydrogen bond. There is no dispersion term, spin–orbit coupling, temperature or zero-point expansion of the lattice.", "lab_check": "For modes of H, r²SCAN passed a check against 43 measured lines, mostly stretches, in Si, Ge, III–V and II–VI compounds and oxides. Taking the anharmonic fundamental where one is given, it was 3.3% off on average and 12% at worst, and its changes between defects in one host were 15% off, with the right sign in all 61 that were over 3%. Ten of those stretches have only a harmonic value, which was 5% too high on average. With the same anharmonic shifts, HSE06 was about 4% off (mostly too high), PBEsol 6% (mostly too low) and RPBE 3%. For modes of heavier atoms, r²SCAN passed a check against 45 measured lines in semiconductors, with none in an oxide. It found no mode for one. Its harmonic values of the rest were 2.0% off on average and 9% at worst, and its changes between defects in one host were 8% off, with the right sign in 269 of the 270 that were over 3%. HSE06 was about 2% off, and PBEsol and RPBE 3 to 4% too low. Over both H and heavier atoms, 45 isotope shifts were 4.6% off. Most of the measured lines were read in abstracts, reviews and tables, and no mode in a gap of the host's bands was among them.", "known_error": "No larger cell was tried in this host. In silicon, a cell of this size with this k-mesh mostly gave wavenumbers up to 3% lower than one of 216 sites, and another structure for H beside Pt or Ag. Harder PAW files at 950 eV changed 115 defects' modes by 0.5% on average and 7% at most. Moving every atom changed three defects' by at most 0.2%. A mode near a band's edge can count as local in one cell and not in another, and one can be missed if it's weakly localised, above all in a gap, or if it lies mostly on a displaced neighbour. Under 1,000 cm⁻¹ HSE06's values, which come from its forces, are now and then rough. ", "definitions": "A local mode here lies outside the perfect crystal's phonon bands (over 1% above their top, or in a gap and 2.5% clear of them), and has at least 30% of its kinetic energy on the light atoms and their neighbours. The defect's other atoms may have modes of their own, which are given apart, and only where they were calculated and lie over 2% above the bands. The point group is that of the atoms within about 3 Å of the defect, to 0.05 Å. Modes that it makes degenerate are given as one, at their mean, since the cell's shape and its k-points can split them, and can lower the point group too. Wavenumbers are harmonic unless they're called anharmonic, and are for each element's commonest isotope. Whether a mode shows in infrared absorption or Raman scattering isn't calculated. A light atom's force constants and own wavenumbers are with every other atom held, along its three principal axes, and aren't lines of a spectrum. Its quartiles are those of the wavenumbers among which its kinetic energy along that axis is shared once all atoms move. Inside the host's bands these are rough, since they rest mostly on the perfect crystal's force constants, and are no sharp lines. A small v is a vacancy.", "notes": ["In the search this charge was stable over less than 0.15 eV of Fermi levels in HSE06, so it may not occur in equilibrium."], "structure_in_r²SCAN": {"shape": "One B lies 0.37 Å from a 4-fold site of Ga, with 1 H at 1.23 Å and 3 As at 2.13 Å. One H lies between the sites, with 1 B at 1.23 Å and 1 As at 2.00 Å. Those two atoms are 1.23 Å apart.", "point_group": "C3v", "atoms_Å": {"B#1": "0.000 0.000 0.000", "H#2": "0.712 0.713 0.713", "As#3": "-1.129 -1.131 1.407", "As#4": "-1.129 1.407 -1.129", "As#5": "1.408 -1.129 -1.129", "As#6": "1.868 1.867 1.867"}, "largest_force_left_eV/Å": 0.009}, "electrons_in_r²SCAN": {"net_spin_μB": 1, "moments_in_the_atoms'_spheres_μB": {"B#1": 0.12, "As#6": 0.31}, "least_gap_within_one_spin_at_the_k_point_eV": 1.17, "energies_of_other_net_spins_above_it_unrelaxed_with_64_sites_and_one_k_point_eV": {"3 μB": 1.66}}, "top_of_the_host's_phonon_bands_in_r²SCAN": "285 cm⁻¹, from the force constants of a perfect cell of 216 sites. Those lack the long-range field of the longest longitudinal optical waves, which may lie higher, or in a gap. Without that field a gap among the optical bands can also close, and a mode in it then isn't listed.", "local_modes": [{"r²SCAN_wavenumber_cm⁻¹": 2033, "degeneracy": 1, "lies": "613% above the host's phonon bands", "motion": "It mainly stretches B#1–H#2.", "shares_of_its_kinetic_energy": {"H#2": 0.93, "B#1": 0.07}, "moves_for_a_longest_of_1": {"B#1": "-0.05 -0.05 -0.05", "H#2": "0.58 0.58 0.58"}, "changes_of_bonds_with_those_moves": {"B#1–H#2": 1.09}, "direction_of_H#2's_move": "0° from a ⟨111⟩ direction", "isotopes_in_r²SCAN": [{"change": "D in place of H at H#2", "wavenumber_cm⁻¹": 1493, "shift_cm⁻¹": -540.4, "ratio_of_H's_to_D's": 1.362}, {"change": "¹⁰B in place of ¹¹B at B#1", "wavenumber_cm⁻¹": 2041, "shift_cm⁻¹": 7.5}], "anharmonic_in_r²SCAN": {"fundamental_cm⁻¹": 1736, "change_from_the_harmonic_%": -14.6, "first_overtone_cm⁻¹": 3208, "fundamental_with_D_cm⁻¹": 1334, "ratio_of_H's_to_D's": 1.301, "change_in_B#1–H#2_in_Å_and_energy_in_eV": ["-0.341 1.858", "-0.171 0.307", "0.000 0.000", "0.171 0.133", "0.341 0.338", "0.512 0.534", "0.682 0.947"], "notes": ["So large a change makes both values rough.", "Of the terms that are left out, the neighbours' giving way to its mean pull would by itself lower it by roughly 1%."]}, "by_method_with_64_sites_and_one_k_point_cm⁻¹": {"r²SCAN": 2002, "HSE06": 2082, "PBEsol": 1850, "RPBE": 1983}, "methods'_range_as_%_of_their_mean": 11.7}, {"r²SCAN_wavenumber_cm⁻¹": 785, "degeneracy": 2, "split_in_this_cell_into_cm⁻¹": [785, 785], "lies": "175% above the host's phonon bands", "motion": "H#2 moves across its bond to B#1: a bend, or wag.", "shares_of_its_kinetic_energy": {"H#2": 0.92, "B#1": 0.07}, "isotopes_in_r²SCAN": [{"change": "D in place of H at H#2", "no_value": "It then mixes with other modes, or no longer counts as local."}, {"change": "¹⁰B in place of ¹¹B at B#1", "wavenumber_cm⁻¹": 788, "shift_cm⁻¹": 3.0}], "by_method_with_64_sites_and_one_k_point_cm⁻¹": {"r²SCAN": 772, "HSE06": 792, "PBEsol": 733, "RPBE": 755}, "methods'_range_as_%_of_their_mean": 7.7}, {"r²SCAN_wavenumber_cm⁻¹": 515, "degeneracy": 2, "split_in_this_cell_into_cm⁻¹": [515, 515], "lies": "81% above the host's phonon bands", "shares_of_its_kinetic_energy": {"B#1": 0.85, "H#2": 0.06, "As#4": 0.03, "As#3": 0.03, "As#5": 0.03}, "isotopes_in_r²SCAN": [{"change": "D in place of H at H#2", "wavenumber_cm⁻¹": 483, "shift_cm⁻¹": -31.6, "ratio_of_H's_to_D's": 1.065}, {"change": "¹⁰B in place of ¹¹B at B#1", "wavenumber_cm⁻¹": 536, "shift_cm⁻¹": 21.0}], "note": "In a cell of 64 sites with one k-point it changed its shape, or by over 6%, so its value is less sure, and the methods aren't compared on it."}, {"r²SCAN_wavenumber_cm⁻¹": 494, "degeneracy": 1, "lies": "73% above the host's phonon bands", "shares_of_its_kinetic_energy": {"B#1": 0.87, "H#2": 0.07}, "moves_for_a_longest_of_1": {"B#1": "0.57 0.58 0.58", "H#2": "0.53 0.54 0.53", "As#3": "-0.04 -0.04 -0.01", "As#5": "-0.01 -0.04 -0.04"}, "changes_of_bonds_with_those_moves": {"B#1–As#4": 0.25, "B#1–As#5": 0.27, "B#1–As#3": 0.27}, "direction_of_B#1's_move": "1° from a ⟨111⟩ direction", "isotopes_in_r²SCAN": [{"change": "D in place of H at H#2", "wavenumber_cm⁻¹": 477, "shift_cm⁻¹": -16.7, "ratio_of_H's_to_D's": 1.035}, {"change": "¹⁰B in place of ¹¹B at B#1", "wavenumber_cm⁻¹": 515, "shift_cm⁻¹": 20.7}]}], "light_atoms_in_r²SCAN": [{"atom": "H#2", "neighbours_Å": {"B#1": 1.234}, "principal_axes": [{"axis": "-0.58 -0.58 -0.58", "force_constant_eV/Å²": 14.3, "own_wavenumber_cm⁻¹": 1961, "quartiles_cm⁻¹": [2030, 2030, 2030]}, {"axis": "-0.08 -0.66 0.74", "force_constant_eV/Å²": 2.17, "own_wavenumber_cm⁻¹": 765, "quartiles_cm⁻¹": [790, 790, 790]}, {"axis": "-0.81 0.47 0.34", "force_constant_eV/Å²": 2.17, "own_wavenumber_cm⁻¹": 765, "quartiles_cm⁻¹": [790, 790, 790]}], "harmonic_zero_point_energy_saved_by_D_meV": 62}, {"atom": "B#1", "neighbours_Å": {"H#2": 1.234, "As#4": 2.129, "As#5": 2.129, "As#3": 2.129}, "principal_axes": [{"axis": "-0.58 -0.58 -0.58", "force_constant_eV/Å²": 20.9, "own_wavenumber_cm⁻¹": 719, "quartiles_cm⁻¹": [490, 490, 490]}, {"axis": "0.47 -0.81 0.34", "force_constant_eV/Å²": 11.0, "own_wavenumber_cm⁻¹": 521, "quartiles_cm⁻¹": [520, 520, 520]}, {"axis": "-0.66 -0.08 0.74", "force_constant_eV/Å²": 10.9, "own_wavenumber_cm⁻¹": 520, "quartiles_cm⁻¹": [510, 510, 510]}]}], "bonds_by_method_with_64_sites_and_one_k_point_Å": {"B#1–H#2": {"r²SCAN": 1.237, "HSE06": 1.231, "PBEsol": 1.268, "RPBE": 1.244}}, "host_crystal": {"primitive_cell_Å": ["2.8340 -2.8341 0.0000", "-2.8340 0.0000 -2.8340", "2.8340 2.8341 0.0000"], "supercell_matrices": {"64 sites": [[2, 4, 2], [2, 0, 2], [2, 0, -2]]}}, "run_times": ["r²SCAN relaxation, force constants and local modes, in VASP, in the small cell, on a 2×2×2 k-mesh (65 atoms): 9,213 s on 32 vCPUs (Intel Xeon).", "r²SCAN relaxation and displacements, in VASP, in the small cell (65 atoms): 919 s on 32 vCPUs (Intel Xeon).", "HSE06 relaxation and displacements, in VASP, in the small cell (65 atoms): 4,117 s on 32 vCPUs (AMD EPYC).", "PBEsol relaxation and displacements, in VASP, in the small cell (65 atoms): 605 s on 32 vCPUs (Intel Xeon).", "RPBE relaxation and displacements, in VASP, in the small cell (65 atoms): 473 s on 32 vCPUs (AMD EPYC).", "r²SCAN single point at another spin, in VASP, in the small cell (65 atoms): 85 s on 32 vCPUs (Intel Xeon)."]}